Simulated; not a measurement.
{"material": "P6₃/mmc V₂AlC(10-10) on F-43m NbFeSb(110)", "family": "metals on semiconductors and insulators", "design": {"substrate": "NbFeSb", "film": "V2AlC", "fit": 1}, "method": "One abrupt interface between two stoichiometric slabs in vacuum, at 0 K, with the film strained to the substrate. Indices are on the axes of each space group's standard setting. Each crystal was relaxed beforehand in r²SCAN+rVV10 in VASP. The learned potential PET-MAD ranked its faces and endings, and with D3 chose the arrangement, and but for magnetic metals and some other magnets set the film's thinning and inner displacements and each slab's far face, which DFT holds as they are. r²SCAN+rVV10 in our DFT code (PAW, 480 eV, dipole correction) relaxed up to 6 Å on each side of the interface, and the same atoms of each slab alone, for up to three pairs of endings. The values are those of the pair with the highest work of separation less the cost of its two cuts, which is the potential's less what the bare slabs gain in DFT. Band edges are those of the unstrained bulk crystals in HSE06, plus any spin–orbit shift from r²SCAN in VASP, lined up by the atoms' potentials in each slab's middle, and followed to the interface along any field there.", "check_against_measurements": {"summary": "The barriers were compared with published measurements on 249 pairs, whatever face was measured and with a pair's two barriers related by its measured gap, and were 0.45 eV off for electrons and 0.53 for holes (root mean square), with the largest misses on wide gaps. Their differences between two substrates under one metal beat predicting none, though for electrons only narrowly without the gaps of over 5 eV, but those between two metals on one substrate didn't: they were 0.44 eV off against 0.38, though 70% of those measured at 0.2 eV or more had the right sign. The works were compared with those of 62 pairs, mostly from liquid drops on ceramics or glass and then raised by 28% (the median by which the solid metals' calculated surface energies exceed their liquids' measured surface tensions), and were 0.76 J/m² too high on average, most of all on nitrides, SiC and diamond, and their differences were worse than predicting none (1.04 against 0.54 J/m²). The dipole is unchecked. Where two metals' barriers were calculated to differ by 0.65 eV or more, the measured difference was typically a third of that, so a ranking of metals is the calculation's, and may not hold in real contacts. The 25 electron barriers that were calculated at 0.6 eV or less, with 1.5 eV or more for holes, were 0.5 eV too low on average. About a fifth of the library was added after this comparison: most of its magnets, ordered alloys and semimetals, every crystal of over 24 atoms, and those with Pr, Nd or a noble gas. Eleven electron barriers with those metals, seven of them Cr's, were then 0.77 eV off, or 0.43 without Cr on BN, which was 2.2 eV too low. Three more were stopped unfinished.", "properties": {"electron barrier": {"bar": "missed, with an error in a change of substrate of 0.63 eV, against a bar of 0.40 and 1.31 for predicting no change", "least_change_taken_as_resolved": "0.65 eV"}, "hole barrier": {"bar": "missed, with an error in a change of substrate of 0.80 eV, against a bar of 0.40 and 1.71 for predicting no change", "least_change_taken_as_resolved": "0.8 eV"}}, "failed": {"a barrier's change between two metals on one substrate": "an error of 0.44 eV, against a bar of 0.40 and 0.38 for predicting no change", "work of separation": "an error in a change of 1.04 J/m², against a bar of 0.45 and 0.54 for predicting no change"}}, "known_limit": "Against measurements of liquid metals on crystals with a gap, this method's works of separation did worse than predicting no change. They are those of ideal, clean faces, and can be many times the measured ones, above all on diamond, SiC and nitrides. Our DFT code often warns that a k-mesh, which is shifted off Γ, lacks the crystal's symmetry. For 107 bulk crystals with that warning, the HSE06 gaps were within 0.1 eV of VASP's. Its effect on the slabs is untested.", "warnings": ["Nothing tests how far the two crystals would react in time, or whether this interface could be grown. Other faces, endings or oxygen contents can give very different values."], "caution": "Some of these results are doubtful; see the notes after them.", "substrate": {"formula": "NbFeSb", "space_group": "F-43m", "lattice_lengths_A": [5.91, 5.91, 5.91], "face": "(110)", "cells_in_the_ending": 1, "outer_planes_before_relaxing": "NbFeSb, NbFeSb at 2.1 Å", "on_the_relaxed_bare_face": "each element's outermost atom lies at a depth of 0.0 Å for Sb, 0.3 Å for Nb and 0.3 Å for Fe", "hse06_gap_eV": 1.26, "r2scan_rvv10_gap_without_spin_orbit_coupling_eV": 0.75, "spin_orbit_coupling_included": true, "bare_ionisation_energy_eV": 4.7, "bare_electron_affinity_eV": 3.45}, "film": {"formula": "V2AlC", "space_group": "P6_3/mmc", "lattice_lengths_A": [2.88, 2.88, 13.097], "face": "(10-10)", "cells_in_the_ending": 1, "outer_planes_before_relaxing": "Al, V₂ at 0.8 Å, C₂ at 1.7 Å, V₂Al at 2.5 Å", "on_the_relaxed_bare_face": "each element's outermost atom lies at a depth of 0.0 Å for Al, 0.9 Å for V and 1.4 Å for C", "note": "The lattice lengths are the unstrained crystal's, and the bare levels the strained film's.", "bare_work_function_eV": 4.4}, "fit": "2 cells of V₂AlC(10-10) on 3 of NbFeSb(110), with [1-210] along [001], in 74.1 Å² and 179 atoms; the film is strained by +2.6% and −4.3% in the plane and +1.3% along its normal", "values": {"electron_barrier_eV": 0.69, "hole_barrier_eV": 0.56, "work_of_separation_J_per_m2": 2.33, "shortest_distance_across_A": 2.37, "interface_dipole_eV": 0.26}, "standard_errors": {}, "definitions": {"electron_barrier_eV": "The substrate's conduction edge less the Fermi level.", "hole_barrier_eV": "The Fermi level less the substrate's valence edge.", "work_of_separation_J_per_m2": "The energy to part the interface into two relaxed slabs, with the film still strained.", "shortest_distance_across_A": "The shortest distance between an atom of the substrate and one of the film.", "interface_dipole_eV": "How far joining raises the film's levels against the substrate's, from where a common vacuum level puts them."}, "search": ["the learned potential PET-MAD, with D3's dispersion, relaxed 32 placings, and has a work of separation of 2.35 J/m² for this one", "NbFeSb ends, before relaxing and in one cell of its face, in NbFeSb, NbFeSb at 2.1 Å", "V₂AlC ends, before relaxing and in one cell of its face, in Al, V₂ at 0.8 Å, C₂ at 1.7 Å, V₂Al at 2.5 Å"], "other_endings": [], "bonding": "shortest distance across 2.37 Å (Al–Fe, the film's atom first); contacts within 1.17 times their covalent radii and 0.7 Å of both atoms' shortest: Al–Fe 2.7 per nm² at 2.37–2.39 Å, V–Sb 5.4 per nm² at 2.72–2.76 Å, V–Nb 5.4 per nm² at 2.72–2.81 Å, Al–Nb 2.7 per nm² at 2.78 Å, Al–Sb 2.7 per nm² at 2.81 Å, V–Fe 2.7 per nm² at 3.06 Å", "structure": {"cell_A": [[0.0, 5.91, 0.0], [-12.538, 0.0, 0.0], [0.0, 0.0, 50.4]], "symbols": "Nb Fe Sb Nb Fe Sb Nb Fe Sb Nb Fe Sb Nb Fe Sb Nb Fe Sb Nb Fe Sb Nb Fe Sb Nb Fe Sb Nb Fe Sb Nb Fe Sb Nb Fe Sb Nb Fe Sb Nb Fe Sb Nb Fe Sb Nb Fe Sb Nb Fe Sb Nb Fe Sb Nb Fe Sb Nb Fe Sb Nb Fe Sb Nb Fe Sb Nb Fe Sb Nb Fe Sb Nb Fe Sb Nb Fe Sb Nb Fe Sb Nb Fe Sb Nb Fe Sb Nb Fe Sb Nb Fe Sb Nb Fe Sb Nb Fe Sb Al V V C C V V Al V V Al C C V V Al V V Al C C V V Al V V Al C C V V Al V V Al C C V V Al Al V V C C V V Al V V Al C C V V Al V V Al C C V V Al V V Al C C V V Al V V Al C C V V Al", "substrate_atoms": 99, "positions_from_the_learned_potential_A": [[-8.36, 0.05, 7.81], [-6.27, 1.48, 7.87], [-8.36, 3.04, 7.52], [-6.27, 2.96, 9.71], [-8.36, 4.49, 9.78], [-6.27, 0.0, 9.85], [-8.36, 0.02, 11.91], [-6.27, 1.49, 11.92], [-8.36, 2.97, 11.85], [-6.27, 2.96, 13.97], [-8.36, 4.43, 13.97], [-6.27, 5.91, 13.97], [-8.36, 0.0, 16.06], [-6.27, 1.48, 16.06], [-8.36, 2.96, 16.06], [-6.27, 2.96, 18.15], [-8.36, 4.43, 18.15], [-6.27, 0.0, 18.15], [-8.36, 0.0, 20.24], [-6.27, 1.48, 20.24], [-8.36, 2.96, 20.24], [-6.27, 2.96, 22.33], [-8.36, 4.43, 22.33], [-6.27, 0.0, 22.33], [-8.36, 0.0, 24.41], [-6.29, 1.48, 24.41], [-8.36, 2.97, 24.42], [-6.35, 2.95, 26.54], [-8.36, 4.45, 26.53], [-6.32, 0.0, 26.51], [-8.35, 0.1, 28.72], [-6.33, 1.46, 28.55], [-8.36, 3.08, 28.82], [-4.18, 0.05, 7.81], [-2.09, 1.48, 7.87], [-4.18, 3.04, 7.52], [-2.09, 2.96, 9.71], [-4.18, 4.49, 9.78], [-2.09, 0.0, 9.85], [-4.18, 0.02, 11.91], [-2.09, 1.49, 11.92], [-4.18, 2.97, 11.85], [-2.09, 2.96, 13.97], [-4.18, 4.43, 13.97], [-2.09, 5.91, 13.97], [-4.18, 0.0, 16.06], [-2.09, 1.48, 16.06], [-4.18, 2.96, 16.06], [-2.09, 2.96, 18.15], [-4.18, 4.43, 18.15], [-2.09, 0.0, 18.15], [-4.18, 0.0, 20.24], [-2.09, 1.48, 20.24], [-4.18, 2.96, 20.24], [-2.09, 2.96, 22.33], [-4.18, 4.43, 22.33], [-2.09, 0.0, 22.33], [-4.19, 0.0, 24.42], [-2.09, 1.49, 24.41], [-4.21, 2.95, 24.42], [-2.09, 2.97, 26.47], [-4.2, 4.46, 26.43], [-2.09, 0.01, 26.5], [-4.25, 0.02, 28.52], [-2.09, 1.5, 28.52], [-4.23, 3.02, 28.51], [-0.0, 0.05, 7.81], [-10.45, 1.48, 7.87], [-0.0, 3.04, 7.52], [-10.45, 2.96, 9.71], [-12.54, 4.49, 9.78], [-10.45, 0.0, 9.85], [-12.54, 0.02, 11.91], [-10.45, 1.49, 11.92], [-0.0, 2.97, 11.85], [-10.45, 2.96, 13.97], [0.0, 4.43, 13.97], [-10.45, 5.91, 13.97], [-12.54, 0.0, 16.06], [-10.45, 1.48, 16.06], [0.0, 2.96, 16.06], [-10.45, 2.96, 18.15], [-12.54, 4.43, 18.15], [-10.45, 0.0, 18.15], [0.0, 0.0, 20.24], [-10.45, 1.48, 20.24], [-12.54, 2.96, 20.24], [-10.45, 2.96, 22.33], [0.0, 4.43, 22.33], [-10.45, 0.0, 22.33], [-12.52, 0.0, 24.42], [-10.43, 1.48, 24.41], [-12.51, 2.95, 24.42], [-10.37, 2.96, 26.54], [-12.52, 4.46, 26.44], [-10.39, 0.01, 26.52], [-12.47, 0.02, 28.52], [-10.38, 1.47, 28.55], [-12.49, 3.02, 28.51], [-8.36, 2.97, 42.88], [-10.53, 4.44, 42.11], [-6.2, 4.44, 42.11], [-5.0, 2.96, 41.57], [-11.73, 2.96, 41.57], [-0.13, 4.44, 40.61], [-4.05, 4.44, 40.61], [-8.36, 4.45, 40.58], [-10.47, 2.96, 39.84], [-6.25, 2.97, 39.84], [-2.09, 2.97, 39.72], [-5.16, 4.44, 38.96], [-11.56, 4.44, 38.97], [-0.06, 2.96, 38.1], [-4.12, 2.96, 38.1], [-8.36, 2.97, 38.15], [-10.43, 4.44, 37.32], [-6.3, 4.44, 37.32], [-2.09, 4.44, 37.27], [-5.23, 2.97, 36.46], [-11.5, 2.96, 36.46], [-0.02, 4.44, 35.58], [-4.17, 4.44, 35.58], [-8.36, 4.45, 35.66], [-10.39, 2.96, 34.81], [-6.34, 2.96, 34.81], [-2.09, 2.96, 34.84], [-5.32, 4.44, 33.93], [-11.41, 4.44, 33.93], [-12.5, 0.02, 33.07], [-4.23, 0.02, 33.08], [-8.36, 0.01, 33.2], [-10.3, 4.45, 32.27], [-6.43, 4.45, 32.26], [-2.09, 4.47, 32.56], [-5.45, 2.96, 31.4], [-11.27, 2.96, 31.41], [-12.47, 4.42, 30.84], [-4.25, 4.42, 30.83], [-2.09, 3.03, 30.39], [-8.36, 0.01, 42.88], [-10.53, 1.49, 42.11], [-6.2, 1.49, 42.11], [-5.0, 0.01, 41.57], [-11.73, 0.01, 41.57], [-0.13, 1.49, 40.61], [-4.05, 1.48, 40.61], [-8.36, 1.49, 40.58], [-10.47, 0.01, 39.84], [-6.25, 0.01, 39.84], [-2.09, 0.01, 39.72], [-5.16, 1.49, 38.96], [-11.56, 1.49, 38.97], [-0.06, 0.01, 38.1], [-4.12, 0.01, 38.1], [-8.36, 0.01, 38.15], [-10.43, 1.49, 37.32], [-6.3, 1.49, 37.32], [-2.09, 1.49, 37.27], [-5.23, 0.01, 36.46], [-11.5, 0.01, 36.46], [-0.01, 1.49, 35.58], [-4.18, 1.49, 35.59], [-8.36, 1.49, 35.67], [-10.39, 0.01, 34.81], [-6.34, 0.01, 34.81], [-2.09, 0.02, 34.83], [-5.33, 1.49, 33.92], [-11.4, 1.49, 33.92], [-12.51, 2.96, 33.09], [-4.22, 2.95, 33.09], [-8.36, 2.96, 33.19], [-10.29, 1.47, 32.24], [-6.43, 1.47, 32.23], [-2.09, 1.46, 32.53], [-5.46, 0.02, 31.26], [-11.26, 0.02, 31.26], [-12.5, 1.52, 30.78], [-4.23, 1.51, 30.77], [-2.09, 5.83, 30.29]], "relaxed_positions_A": [[-8.36, 0.05, 7.81], [-6.27, 1.48, 7.87], [-8.36, 3.04, 7.52], [-6.27, 2.96, 9.71], [-8.36, 4.49, 9.78], [-6.27, 0.0, 9.85], [-8.36, 0.02, 11.91], [-6.27, 1.49, 11.92], [-8.36, 2.97, 11.85], [-6.27, 2.96, 13.97], [-8.36, 4.43, 13.97], [-6.27, 5.91, 13.97], [-8.36, 0.0, 16.06], [-6.27, 1.48, 16.06], [-8.36, 2.96, 16.06], [-6.27, 2.96, 18.15], [-8.36, 4.43, 18.15], [-6.27, 0.0, 18.15], [-8.36, 0.0, 20.24], [-6.27, 1.48, 20.24], [-8.36, 2.96, 20.24], [-6.27, 2.96, 22.33], [-8.36, 4.43, 22.33], [-6.27, 0.0, 22.33], [-8.36, -0.0, 24.41], [-6.3, 1.46, 24.42], [-8.36, 2.96, 24.42], [-6.36, 2.9, 26.57], [-8.36, 4.41, 26.57], [-6.31, -0.04, 26.49], [-8.36, 0.05, 28.64], [-6.31, 1.4, 28.56], [-8.36, 3.04, 28.89], [-4.18, 0.05, 7.81], [-2.09, 1.48, 7.87], [-4.18, 3.04, 7.52], [-2.09, 2.96, 9.71], [-4.18, 4.49, 9.78], [-2.09, 0.0, 9.85], [-4.18, 0.02, 11.91], [-2.09, 1.49, 11.92], [-4.18, 2.97, 11.85], [-2.09, 2.96, 13.97], [-4.18, 4.43, 13.97], [-2.09, 5.91, 13.97], [-4.18, 0.0, 16.06], [-2.09, 1.48, 16.06], [-4.18, 2.96, 16.06], [-2.09, 2.96, 18.15], [-4.18, 4.43, 18.15], [-2.09, 0.0, 18.15], [-4.18, 0.0, 20.24], [-2.09, 1.48, 20.24], [-4.18, 2.96, 20.24], [-2.09, 2.96, 22.33], [-4.18, 4.43, 22.33], [-2.09, 0.0, 22.33], [-4.19, -0.01, 24.41], [-2.09, 1.49, 24.41], [-4.21, 2.94, 24.42], [-2.09, 2.95, 26.46], [-4.19, 4.45, 26.46], [-2.09, -0.01, 26.47], [-4.24, 0.03, 28.51], [-2.09, 1.49, 28.5], [-4.24, 3.02, 28.5], [-0.0, 0.05, 7.81], [-10.45, 1.48, 7.87], [-0.0, 3.04, 7.52], [-10.45, 2.96, 9.71], [-12.54, 4.49, 9.78], [-10.45, 0.0, 9.85], [-12.54, 0.02, 11.91], [-10.45, 1.49, 11.92], [-0.0, 2.97, 11.85], [-10.45, 2.96, 13.97], [0.0, 4.43, 13.97], [-10.45, 5.91, 13.97], [-12.54, 0.0, 16.06], [-10.45, 1.48, 16.06], [0.0, 2.96, 16.06], [-10.45, 2.96, 18.15], [-12.54, 4.43, 18.15], [-10.45, 0.0, 18.15], [0.0, 0.0, 20.24], [-10.45, 1.48, 20.24], [-12.54, 2.96, 20.24], [-10.45, 2.96, 22.33], [0.0, 4.43, 22.33], [-10.45, 0.0, 22.33], [-12.53, -0.01, 24.41], [-10.42, 1.46, 24.42], [-12.5, 2.94, 24.42], [-10.36, 2.9, 26.57], [-12.52, 4.45, 26.46], [-10.41, -0.04, 26.49], [-12.48, 0.03, 28.51], [-10.41, 1.4, 28.56], [-12.48, 3.02, 28.5], [-8.36, 2.98, 42.96], [-10.52, 4.46, 42.19], [-6.2, 4.46, 42.19], [-4.99, 2.98, 41.65], [-11.72, 2.98, 41.65], [-0.13, 4.46, 40.7], [-4.05, 4.45, 40.69], [-8.36, 4.46, 40.67], [-10.47, 2.98, 39.92], [-6.25, 2.98, 39.92], [-2.09, 2.98, 39.8], [-5.16, 4.46, 39.05], [-11.56, 4.46, 39.05], [-0.06, 2.98, 38.18], [-4.12, 2.98, 38.18], [-8.36, 2.98, 38.23], [-10.42, 4.46, 37.4], [-6.3, 4.46, 37.4], [-2.09, 4.46, 37.35], [-5.23, 2.98, 36.54], [-11.5, 2.98, 36.54], [-0.03, 4.46, 35.67], [-4.15, 4.46, 35.67], [-8.36, 4.46, 35.71], [-10.39, 2.98, 34.88], [-6.33, 2.98, 34.88], [-2.09, 2.97, 34.9], [-5.29, 4.46, 34.02], [-11.44, 4.46, 34.02], [-12.51, 0.03, 33.18], [-4.21, 0.03, 33.18], [-8.36, 0.03, 33.2], [-10.35, 4.47, 32.33], [-6.37, 4.47, 32.33], [-2.09, 4.45, 32.58], [-5.42, 2.98, 31.47], [-11.3, 2.98, 31.47], [-12.49, 4.44, 30.87], [-4.23, 4.44, 30.87], [-2.09, 3.05, 30.31], [-8.36, 0.03, 42.96], [-10.52, 1.5, 42.19], [-6.2, 1.5, 42.19], [-4.99, 0.02, 41.65], [-11.72, 0.02, 41.65], [-0.13, 1.5, 40.7], [-4.05, 1.5, 40.69], [-8.36, 1.51, 40.67], [-10.47, 0.02, 39.92], [-6.25, 0.02, 39.92], [-2.09, 0.03, 39.8], [-5.16, 1.5, 39.05], [-11.56, 1.5, 39.05], [-0.06, 0.02, 38.18], [-4.12, 0.02, 38.18], [-8.36, 0.03, 38.23], [-10.42, 1.5, 37.4], [-6.3, 1.5, 37.4], [-2.09, 1.5, 37.35], [-5.23, 0.02, 36.54], [-11.5, 0.02, 36.54], [-0.02, 1.5, 35.67], [-4.16, 1.5, 35.67], [-8.36, 1.5, 35.72], [-10.39, 0.02, 34.88], [-6.33, 0.02, 34.88], [-2.09, 0.03, 34.89], [-5.3, 1.5, 34.01], [-11.42, 1.5, 34.01], [-12.51, 2.98, 33.19], [-4.21, 2.98, 33.19], [-8.36, 2.98, 33.19], [-10.35, 1.49, 32.31], [-6.37, 1.49, 32.3], [-2.09, 1.5, 32.52], [-5.43, 0.03, 31.34], [-11.29, 0.03, 31.34], [-12.51, 1.53, 30.78], [-4.21, 1.53, 30.78], [-2.09, 5.84, 30.27]], "largest_force_eV_per_A": 0.051}, "notes_on_the_results": {"warnings": ["Alone, the slab of NbFeSb has states deep in its gap, as a face that isn't fully reconstructed does. Its bare levels, the dipole and the work may therefore be far from a real surface's, and so may the line-up where the crystals hardly bond."]}, "run_times": ["structure search with the learned potential PET-MAD and D3 (179 atoms): 202 s on 16 vCPUs (AMD EPYC).", "r²SCAN+rVV10 potentials and edges of a bulk crystal in our DFT code (3 atoms): 3 s on 16 vCPUs (AMD EPYC).", "HSE06 band edges of a bulk crystal in our DFT code (3 atoms): 11 s on 16 vCPUs (AMD EPYC).", "r²SCAN+rVV10 relaxation of a slab in our DFT code, 3 runs (80 to 179 atoms): 265 to 954 s each on 16 vCPUs (Intel Xeon).", "r²SCAN+rVV10 single point of a slab in our DFT code (179 atoms): 564 s on 60 vCPUs (AMD EPYC).", "r²SCAN+rVV10 single point of a slab in our DFT code, 2 runs (80 to 99 atoms): 135 to 419 s each on 16 vCPUs (Intel Xeon)."]}